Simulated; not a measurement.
{"reaction": "SiBr2(CH3)2 + Al(CH3)3 → SiBr(CH3)3 + Al(CH3)2Br", "what": "Exchange of ligands in the gas: Br on Si changes places with CH3 on the Al of Al(CH3)3.", "about": "One reaction of two uncharged molecules in the gas. The first is a precursor for atomic layer or chemical vapour deposition, a fragment of one or the product of its earlier exchanges, and the other a co-reactant, etchant, by-product or radical that it may meet. Such reactions run where doses overlap, and are only analogues of those on a surface. The reaction was listed by rule, so the same pair may react faster in another way, and its molecules may never have been made. Each is taken as a monomer, though some, such as BH3 and many of Al's, dimerise. Formulas show which atoms are joined, and no multiple bonds.", "method": {"program": "PySCF 2.15.1, in Gaussian basis sets with density fitting. Elements beyond Kr have scalar-relativistic core potentials, and lighter ones no relativity.", "search": "The learned potential OrbMol-v2 searched each molecule's shapes, conformers and spins. It sought the path from random guesses with the bonds half made, and by drawing the free molecules together, and followed each saddle down on both sides. Isomers of one complex are taken to interconvert freely.", "structures": "The lowest few forms of each molecule and the lowest path's saddles were relaxed in ωB97X-D3(BJ), in def2-TZVP with def2-SVP on C and H. So were that path's intermediates, and the reactants' complex and the deepest one where the potential binds them by over 34 kJ/mol, in one whole spin. That functional also gave the harmonic vibrations (by finite differences), the dipoles, the Mayer bond orders and the Hirshfeld charges, whose free atoms are spherical, spin-restricted Hartree–Fock ones.", "energies": "Single points on those structures in def2-TZVPD, with no counterpoise correction. ωB97M-V is the main method, and each molecule has the spin that is lowest in it. Open shells are unrestricted, and so is a singlet saddle, pair's complex or molecule with a partly filled d shell, where ωB97X-D3(BJ) finds that lower. Those states were tested for stability only in that functional, from which the others start. The d⁰ molecules of Cr, Ru and Os were tested too, unless a doubt says otherwise, but are taken as open shells only where all four functionals prefer that by 8 kJ/mol or more, since exact exchange favours it. Other singlet molecules are restricted and untested. r²SCAN has no exact exchange, and usually puts barriers too low. Spin–orbit coupling is left out, but for the levels of free O, OH and halogen atoms, which are from separate first-order PBE0 runs in our DFT code.", "CCSD(T)": "On restricted Hartree–Fock orbitals with a frozen core, in def2-TZVPP, plus MP2's change on going to def2-QZVPP. It isn't extrapolated to a complete basis. Transition metals' outer s and p shells, and the d shells of Ga to Br and In to I, are correlated in these valence bases with no counterpoise correction, which overbinds their saddles and complexes (by up to 26 kJ/mol, or 39%, in a few tests in MP2).", "thermal_terms": "Ideal gases at 1 bar, of rigid rotors with unscaled harmonic vibrations, each in one conformer. The entropy of modes under about 100 cm⁻¹ is damped by Grimme's formula. All the methods share these terms.", "rates": "Transition-state theory from the free reactants over each saddle, with Eckart's tunnelling. That is in series with their meeting, as hard spheres 5 Å across, and with the products' parting, by detailed balance with such a meeting (or for a single product, with its falling apart at kT/h). They're forward rates, in the limit of high pressure, with any complex in a steady state. An error of 10 kJ/mol changes one eightfold at 300 °C. The shared entropies' error can be tenfold too, and isn't in the spread."}, "known_errors": ["Against measurements on small molecules, ωB97M-V missed three of our five marks. Its reaction enthalpies are off by 7 kJ/mol on average (8%) in 27 cases with no transition metal, which passed, and by 20 (24%) in 14 with one, which missed. Its 16 rates of abstraction are off threefold on average, which passed. Its 12 other rates are off twentyfold, and their changes between like cases by 106%, which missed. The worst are its only two of transition metals: Ti(NMe2)4 with NH3 is ten million times too slow, for no known reason, and Fe(CO)4 with H2, which changes spin, 20,000 times too fast. Its 20 activation energies are off by 7 kJ/mol (42%), which missed. In that order CCSD(T), which lacks that Ti case, is off by 6%, 16%, elevenfold, eightfold and 21%. Four more cases have no calculated rate. Nearly all the rates are of silanes and germanes, and none is of Mo, W, Ru, Rh or Ir, nor of an exchange between centres, a silylation, an addition to an oxo or a transfer of O.", "In 47 random cases with a rate, most of them small, a separate search from other random starts gave one over ten times higher in 1 (2%), by 300,000 times, and over ten times lower in 2.", "DFT refines only the potential's lowest saddle for a stage, unless that fails. "], "molecules": {"SiBr2(CH3)2": {"spin": "singlet", "reacting_bonds": ["Si–Br 2.22 Å, order 1.14"], "charges_e": ["Si +0.34"], "dipole_D": 2.55, "symmetry_number": 2}, "Al(CH3)3": {"spin": "singlet", "reacting_bonds": ["Al–C 1.96 Å, order 1.05"], "dipole_D": 0.01, "symmetry_number": 6}, "SiBr(CH3)3": {"spin": "singlet", "reacting_bonds": ["Si–C 1.86 Å, order 1.16"], "charges_e": ["Si +0.37"], "dipole_D": 2.55, "symmetry_number": 3}, "Al(CH3)2Br": {"spin": "singlet", "reacting_bonds": ["Al–Br 2.27 Å, order 1.12"], "charges_e": ["Al +0.55"], "dipole_D": 2.3, "symmetry_number": 2}}, "reaction_enthalpy_at_298_K_kJ_mol": {"ωB97M-V": -80.0, "PW6B95-D3(BJ)": -79.3, "PBE0-D3(BJ)": -79.8, "r²SCAN-D4": -80.9, "CCSD(T)": -81.4, "range": "2.1 kJ/mol, 3% of their mean size", "signs": "agree"}, "of_which_zero_point_kJ_mol": 4.7, "reaction_entropy_at_298_K_J_mol_K": -1.5, "ωB97M-V_reaction_free_energy_at_1_bar_kJ_mol": {"100 °C": -79.8, "200 °C": -80.1, "300 °C": -80.4, "400 °C": -80.8}, "paths": [{"whole_spin": "singlet", "tries": 128, "path": "The lowest found. A lower one may exist.", "stages": [{"saddle_between": "the reactants' complex and the products' complex, by descents on the potential, whose saddle is like this one", "imaginary_mode_cm-1": "122i", "enthalpy_over_the_free_reactants_at_298_K_kJ_mol": {"ωB97M-V": 84.1, "PW6B95-D3(BJ)": 74.9, "PBE0-D3(BJ)": 75.8, "r²SCAN-D4": 80.1, "range": "9.2 kJ/mol, 12% of their mean size", "signs": "agree"}, "of_which_zero_point_kJ_mol": 10.4, "entropy_at_298_K_J_mol_K": -198.2, "parting": ["Si–Br 2.52 Å, order 0.61", "Al–C 2.15 Å, order 0.48"], "forming": ["Si–C 2.13 Å, order 0.71", "Al–Br 2.38 Å, order 0.68"], "other_bonds_between_the_two": ["Si–Al 2.92 Å, order 0.12"], "charge_on_the_first_reactants_atoms_e": -0.05, "structure_Å": "C 0.00 0.00 0.00; H -0.23 0.91 0.56; H -0.74 -0.13 -0.81; H -0.10 -0.87 0.67; Si 1.69 -0.02 -0.79; C 1.98 0.57 -2.55; H 1.11 0.23 -3.14; H 2.86 0.08 -2.97; H 2.09 1.66 -2.65; Br 1.58 -2.26 -1.52; Br 3.17 -0.97 1.02; Al 4.16 1.07 0.31; C 2.20 1.90 -0.01; H 1.99 2.06 1.06; H 2.94 2.66 -0.35; H 1.32 2.24 -0.56; C 4.83 2.10 1.83; H 5.75 1.64 2.22; H 4.11 2.15 2.66; H 5.08 3.13 1.54; C 5.16 0.78 -1.33; H 4.89 -0.16 -1.84; H 5.03 1.60 -2.06; H 6.23 0.73 -1.09"}], "lowest_complexes_found": [{"what": "the products' complex", "enthalpy_over_the_free_reactants_at_298_K_kJ_mol": {"ωB97M-V": -127.8, "PW6B95-D3(BJ)": -128.9, "PBE0-D3(BJ)": -130.5, "r²SCAN-D4": -126.5, "range": "4.0 kJ/mol, 3% of their mean size", "signs": "agree"}, "entropy_at_298_K_J_mol_K": -167.7, "parting": ["Si–Br 4.03 Å, order 0.00", "Al–C 3.98 Å, order 0.00"], "forming": ["Si–C 1.85 Å, order 1.19", "Al–Br 2.31 Å, order 0.97"], "other_bonds_between_the_two": ["Br–Al 2.63 Å, order 0.38"], "charge_on_the_first_reactants_atoms_e": 0.06}, {"what": "the reactants' complex", "enthalpy_over_the_free_reactants_at_298_K_kJ_mol": {"ωB97M-V": -31.3, "PW6B95-D3(BJ)": -33.1, "PBE0-D3(BJ)": -33.4, "r²SCAN-D4": -30.1, "range": "3.3 kJ/mol, 10% of their mean size", "signs": "agree"}, "entropy_at_298_K_J_mol_K": -161.2, "parting": ["Si–Br 2.25 Å, order 0.99", "Al–C 1.97 Å, order 1.03"], "forming": ["Si–C 3.92 Å, order 0.00", "Al–Br 2.74 Å, order 0.28"], "charge_on_the_first_reactants_atoms_e": 0.23}]}], "rates": {"°C": [100, 200, 300, 400], "log10_rate_constant_cm3_per_molecule_and_s": {"ωB97M-V": [-28.5, -25.8, -24.0, -22.7], "PW6B95-D3(BJ)": [-27.2, -24.8, -23.2, -22.0], "PBE0-D3(BJ)": [-27.4, -24.9, -23.3, -22.1], "r²SCAN-D4": [-28.0, -25.4, -23.6, -22.4], "range": [1.3, 1.0, 0.8, 0.7]}, "ωB97M-V_log10_chance_per_collision": [-19.0, -16.3, -14.6, -13.3], "ωB97M-V_limited_at_300_°C_by": "a saddle", "ωB97M-V_tunnelling_factor_at_the_highest_saddle": [1.0, 1.0, 1.0, 1.0]}, "run_times": ["search over shapes, conformers and spins, with the learned potential OrbMol-v2, 4 runs (10 to 14 atoms): 17 to 26 s each on 4 vCPUs (AMD EPYC, Intel Xeon).", "ωB97X-D3(BJ) relaxations and vibrations, and single points in four functionals, in PySCF, 2 runs (11 to 14 atoms): 256 to 314 s each on 8 vCPUs (AMD EPYC).", "ωB97X-D3(BJ) relaxations and vibrations, and single points in four functionals, in PySCF, 2 runs (10 to 13 atoms): 243 to 320 s each on 4 vCPUs (AMD EPYC).", "search for a reaction's path, with the learned potential OrbMol-v2, 2 runs (24 atoms): 833 to 1,075 s each on 16 vCPUs (AMD EPYC).", "ωB97X-D3(BJ) saddle search and vibrations, and single points in four functionals, in PySCF (24 atoms): 2,750 s on 16 vCPUs (AMD EPYC).", "ωB97X-D3(BJ) relaxation of a complex, its vibrations, and single points in four functionals, in PySCF, 2 runs (24 atoms): 1,534 to 2,808 s each on 16 vCPUs (AMD EPYC).", "CCSD(T) in a triple-zeta basis, and MP2 in that and a quadruple-zeta one, in PySCF, 2 runs (11 to 14 atoms): 935 to 1,095 s each on 16 vCPUs (AMD EPYC, Intel Xeon).", "CCSD(T) in a triple-zeta basis, and MP2 in that and a quadruple-zeta one, in PySCF, 2 runs (10 to 13 atoms): 348 to 398 s each on 8 vCPUs (AMD EPYC)."]}